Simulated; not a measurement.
{"subject": "Diffusion of the O interstitial, at charge -2, along the (111) twin boundary of HfO2 (monoclinic)", "series": ["Interstitials diffusing along the (111) twin boundary of HfO2 (monoclinic), in which the moving element or its charge changes", "Diffusion of the O interstitial, at charge -2, along grain boundaries of HfO2 (monoclinic), in which the boundary changes"], "method": "Plane-wave PAW r²SCAN, at a cutoff of 540 eV, with no spin–orbit coupling, zero-point energy, tunnelling or entropy. The periodic cell has 396 sites and one defect, 12.4 Å from its images. Its size is fixed, as are the atoms at its second boundary, 16.5 Å away on one side and 14.7 Å on the other side. The perfect crystal's cell has 240 sites, and meshes that are about as dense. A learned potential proposed the defect's forms and the hops between them, some of several atoms at once, within about 4.5 Å of the boundary. An optimiser of ours then relaxed on r²SCAN's forces the forms that might be lowest, and the forms and saddles of the lowest routes, aiming at 0.03 eV/Å, on 2 k-points and with a Gaussian smearing of 0.01 eV. Those runs had no spin. Hops in which atoms pass from site to site in a ring round the cell were left out. Each relaxed hop was traced from end to end, in steps that move no atom by more than about 0.7 Å, so a short one may have no points but its ends and its top. No frequencies were calculated. Each energy is a single point on 2 k-points, with a search for lower electronic states, extrapolated from a smearing of 0.01 eV. In the hybrids that search is the program's lighter one. The other methods are such single points on r²SCAN's deciding structures, on 2 k-points, scaled to their own volume of HfO2: HSE06 (510 eV, lengths × 1), DD-PBE0 (510 eV, lengths × 1.001) and PBEsol (510 eV, lengths × 0.9974). Lengths, charges and moments are r²SCAN's. DD-PBE0 is a dielectric-dependent hybrid, whose share of exact exchange, 0.22, is one over r²SCAN's electronic permittivity of the host. The cell's charge is fixed, on a uniform background, with no correction for its images. Levels are means over the k-points, counted from the perfect crystal's valence edge. One with little share near the defect is the host's. The cell's charge bends the bands, and so shifts them by tenths of an eV or more. A route is a chain of hops that carries the defect on without end, at least partly along the named direction, and its migration barrier is its highest point over that defect's lowest form. Of the host's atoms only O was sent from site to site, so forms and routes with antisites weren't sought, though any that turned up count. They could raise or lower the barrier. The clean boundary has the crystal's composition, and a strongly bound defect may mean that a real one doesn't. Each migration barrier counts from the lowest state in its own cell, so where the boundary binds the mover it can have a higher one than the crystal and still carry more.", "known_errors": "In random cases with a gap, a second search, twice as hard and on another potential, changed the easiest direction's value by 0.14 eV on average (10% of the mean value), and by over 0.1 eV in 2 of 12, and the other direction's by 0.05 eV on average (3% of the mean value), and by over 0.1 eV in 1 of 10. In tests, mostly of metals' grain boundaries, a new search in a cell of about twice the area changed the easiest direction's value by 0.15 eV on average (8% of the mean value), and by over 0.1 eV in 7 of 12, and the other direction's by 0.13 eV on average (6% of the mean value), and by over 0.1 eV in 3 of 11. One ordered boundary or interface at 0 K isn't a real one, which is more disordered and has many routes.", "lab_check": "This sort missed its lab check, of migration barriers in oxides. The mean error of r²SCAN was 2.69 eV for 6 measured activation energies, none in HfO₂ (75% of their size, with all of ours too low). Differences between movers in one oxide were off by 2.33 eV, or 166% of their measured size. A measured one can include the cost of forming the defect, which a migration barrier doesn't.", "clean_boundary": {"method": "r²SCAN", "crystal": "monoclinic", "disorientation_deg": 114.03, "energy_J_m2": 1.051, "excess_volume_A": 0.11, "work_of_separation_J_m2": 1.89, "roomiest_hole_radius_A": 2.18, "roomiest_hole_radius_in_the_bulk_A": 2.03, "repeat_in_coincidence_cells": 1, "found_by": "A search of 1,242 trials on interatomic potentials, ranked by the learned PET-MAD, varied the grains' slide, the boundary's number of atoms and its repeat, at the crystal's composition. r²SCAN relaxed the lowest candidates, and this is the lowest of those that ended soundly, or the simplest that ties with it.", "electron's_potential_in_the_upper_grain_over_the_lower_eV": -0.22}, "gap_of_the_perfect_crystal_eV": {"r²SCAN": 4.59, "HSE06": 5.68, "DD-PBE0": 6.15, "PBEsol": 4.0}, "doubts": ["Some of these results are doubtful; see the notes after them."], "in_the_perfect_crystal": [{"defect": "the O interstitial", "searched": {"PET-MAD": {"starts": 114, "forms": 6, "paths": 131}, "r²SCAN": {"forms": 1, "paths": 1, "further_tops_looked_at": 2}}, "forms": [{"form": "A", "O_atom_farthest_off_a_site": {"neighbours_A": {"Hf": [2.06, 2.11, 2.18], "O": [2.35, 2.4, 2.53, 2.58, 2.6]}, "next_atom_beyond_those_A": 2.7, "Voronoi_volume_A3": 11.4, "from_the_nearest_O_site_A": 1.44, "Bader_charge_e": -1.31}, "host_atoms_well_off_their_sites": 2, "levels": {"r²SCAN": {"highest_filled": {"eV": 0.46, "share_near_the_defect": 0.81}, "lowest_empty": {"eV": 4.62, "share_near_the_defect": 0.01}}, "HSE06": {"highest_filled": {"eV": 0.46, "share_near_the_defect": 0.82}, "lowest_empty": {"eV": 5.72, "share_near_the_defect": 0.01}}}, "over_the_lowest_form_eV": {"r²SCAN": 0.0}}], "main_hops": [{"hop": 1, "between_forms": ["A", "A"], "atoms_that_move_A": [["O", 1.08], ["O", 1.01]], "O_at_the_top": {"neighbours_A": {"Hf": [2.1, 2.13, 2.15], "O": [2.34, 2.42, 2.61]}, "next_atom_beyond_those_A": 2.65, "Voronoi_volume_A3": 11.8, "Bader_charge_e": -1.33}, "levels": {"r²SCAN": {"highest_filled": {"eV": 0.52, "share_near_the_defect": 0.86}, "lowest_empty": {"eV": 4.62, "share_near_the_defect": 0.03}}, "HSE06": {"highest_filled": {"eV": 0.53, "share_near_the_defect": 0.87}, "lowest_empty": {"eV": 5.72, "share_near_the_defect": 0.03}}}, "top_over_its_two_ends_eV": {"r²SCAN": [0.23, 0.23]}, "top_over_the_lowest_form_eV": {"r²SCAN": 0.23}}], "lowest_route_in_any_direction": {"hops_in_a_repeat": 2, "repeat_A": 5.29, "highest_hop": 1, "migration_barrier_eV": {"r²SCAN": 0.23, "HSE06": 0.24, "DD-PBE0": 0.24, "PBEsol": 0.22}}}], "at_the_boundary": [{"defect": "the O interstitial", "searched": {"PET-MAD": {"starts": 308, "forms": 77, "paths": 131}, "r²SCAN": {"forms": 13, "paths": 8, "further_tops_looked_at": 4}}, "forms": [{"form": "A", "O_atom_farthest_off_a_site": {"height_A": 0.21, "neighbours_A": {"Hf": [1.99, 2.09, 2.12], "O": [2.28, 2.4, 2.52]}, "next_atom_beyond_those_A": 2.59, "Voronoi_volume_A3": 12.4, "from_the_nearest_O_site_A": 1.6, "Bader_charge_e": -1.32}, "host_atoms_well_off_their_sites": 1, "levels": {"r²SCAN": {"highest_filled": {"eV": 0.57, "share_near_the_defect": 0.39}, "lowest_empty": {"eV": 4.59, "share_near_the_defect": 0.0}}, "HSE06": {"highest_filled": {"eV": 0.57, "share_near_the_defect": 0.43}, "lowest_empty": {"eV": 5.7, "share_near_the_defect": 0.0}}}, "over_the_lowest_form_eV": {"r²SCAN": 0.0}}, {"form": "B", "O_atom_farthest_off_a_site": {"height_A": 0.41, "neighbours_A": {"Hf": [2.07, 2.09, 2.18], "O": [2.37, 2.48, 2.51, 2.6]}, "next_atom_beyond_those_A": 2.7, "Voronoi_volume_A3": 11.9, "from_the_nearest_O_site_A": 1.83, "Bader_charge_e": -1.32}, "host_atoms_well_off_their_sites": 1, "levels": {"r²SCAN": {"highest_filled": {"eV": 0.84, "share_near_the_defect": 0.85}, "lowest_empty": {"eV": 4.61, "share_near_the_defect": 0.0}}}, "over_the_lowest_form_eV": {"r²SCAN": 0.15}}, {"form": "C", "O_atom_farthest_off_a_site": {"height_A": 0.6, "neighbours_A": {"Hf": [2.14, 2.16, 2.32, 2.37], "O": [2.43, 2.46, 2.47, 2.62]}, "next_atom_beyond_those_A": 2.69, "Voronoi_volume_A3": 12.0, "from_the_nearest_O_site_A": 1.61, "Bader_charge_e": -1.36}, "host_atoms_well_off_their_sites": 2, "levels": {"r²SCAN": {"highest_filled": {"eV": 0.67, "share_near_the_defect": 0.02}, "lowest_empty": {"eV": 4.61, "share_near_the_defect": 0.0}}}, "over_the_lowest_form_eV": {"r²SCAN": 0.25}}, {"form": "D", "O_atom_farthest_off_a_site": {"height_A": 1.02, "neighbours_A": {"Hf": [2.08, 2.11, 2.23]}, "next_atom_beyond_those_A": 2.46, "Voronoi_volume_A3": 12.3, "from_the_nearest_O_site_A": 1.99, "Bader_charge_e": -1.33}, "host_atoms_well_off_their_sites": 2, "levels": {"r²SCAN": {"highest_filled": {"eV": 0.62, "share_near_the_defect": 0.75}, "lowest_empty": {"eV": 4.62, "share_near_the_defect": 0.0}}}, "over_the_lowest_form_eV": {"r²SCAN": 0.49}}, {"form": "E", "O_atom_farthest_off_a_site": {"height_A": 0.97, "neighbours_A": {"Hf": [2.06, 2.18, 2.19]}, "next_atom_beyond_those_A": 2.41, "Voronoi_volume_A3": 12.3, "from_the_nearest_O_site_A": 2.02, "Bader_charge_e": -1.33}, "host_atoms_well_off_their_sites": 1, "levels": {"r²SCAN": {"highest_filled": {"eV": 0.74, "share_near_the_defect": 0.83}, "lowest_empty": {"eV": 4.58, "share_near_the_defect": 0.0}}}, "over_the_lowest_form_eV": {"r²SCAN": 0.63}}, {"form": "F", "O_atom_farthest_off_a_site": {"height_A": 3.77, "neighbours_A": {"Hf": [2.05, 2.08, 2.26], "O": [2.36, 2.43, 2.55]}, "next_atom_beyond_those_A": 2.61, "Voronoi_volume_A3": 11.6, "from_the_nearest_O_site_A": 1.43, "Bader_charge_e": -1.31}, "host_atoms_well_off_their_sites": 2, "levels": {"r²SCAN": {"highest_filled": {"eV": 0.51, "share_near_the_defect": 0.06}, "lowest_empty": {"eV": 4.68, "share_near_the_defect": 0.01}}}, "over_the_lowest_form_eV": {"r²SCAN": 0.78}}, {"form": "G", "O_atom_farthest_off_a_site": {"height_A": 2.09, "neighbours_A": {"Hf": [2.0, 2.04, 2.19], "O": [2.25]}, "next_atom_beyond_those_A": 2.5, "Voronoi_volume_A3": 11.7, "from_the_nearest_O_site_A": 1.21, "Bader_charge_e": -1.3}, "host_atoms_well_off_their_sites": 2, "levels": {"r²SCAN": {"highest_filled": {"eV": 1.28, "share_near_the_defect": 0.69}, "lowest_empty": {"eV": 4.64, "share_near_the_defect": 0.0}}}, "over_the_lowest_form_eV": {"r²SCAN": 0.8}}, {"form": "H", "O_atom_farthest_off_a_site": {"height_A": 3.94, "neighbours_A": {"Hf": [2.07, 2.18, 2.32, 2.37], "O": [2.31, 2.36, 2.44, 2.6]}, "next_atom_beyond_those_A": 2.82, "Voronoi_volume_A3": 11.6, "from_the_nearest_O_site_A": 1.16, "Bader_charge_e": -1.33}, "host_atoms_well_off_their_sites": 2, "levels": {"r²SCAN": {"highest_filled": {"eV": 0.43, "share_near_the_defect": 0.02}, "lowest_empty": {"eV": 4.67, "share_near_the_defect": 0.0}}}, "over_the_lowest_form_eV": {"r²SCAN": 0.91}}], "main_hops": [{"hop": 1, "between_forms": ["D", "A"], "atoms_that_move_A": [["O", 2.26], ["O", 1.24]], "O_at_the_top": {"height_A": 0.51, "neighbours_A": {"Hf": [2.18, 2.2, 2.31, 2.58], "O": [2.39, 2.54, 2.57, 2.65, 2.66, 2.73]}, "next_atom_beyond_those_A": 2.86, "Voronoi_volume_A3": 12.3, "Bader_charge_e": -1.35}, "levels": {"r²SCAN": {"highest_filled": {"eV": 0.57, "share_near_the_defect": 0.72}, "lowest_empty": {"eV": 4.63, "share_near_the_defect": 0.0}}}, "top_over_its_two_ends_eV": {"r²SCAN": [0.24, 0.73]}, "top_over_the_lowest_form_eV": {"r²SCAN": 0.73}}, {"hop": 2, "between_forms": ["F", "H"], "atoms_that_move_A": [["O", 1.92], ["O", 1.7], ["O", 0.99]], "O_at_the_top": {"height_A": 3.8, "neighbours_A": {"Hf": [2.07, 2.3, 2.39, 2.65], "O": [2.46, 2.48, 2.52, 2.59, 2.71]}, "next_atom_beyond_those_A": 2.8, "Voronoi_volume_A3": 12.3, "Bader_charge_e": -1.36}, "levels": {"r²SCAN": {"highest_filled": {"eV": 0.46, "share_near_the_defect": 0.08}, "lowest_empty": {"eV": 4.66, "share_near_the_defect": 0.0}}}, "top_over_its_two_ends_eV": {"r²SCAN": [0.76, 0.63]}, "top_over_the_lowest_form_eV": {"r²SCAN": 1.55}}, {"hop": 3, "between_forms": ["A", "D"], "atoms_that_move_A": [["O", 2.31], ["O", 2.16], ["O", 1.3]], "O_at_the_top": {"height_A": 1.83, "neighbours_A": {"Hf": [2.01, 2.07, 2.21], "O": [2.3]}, "next_atom_beyond_those_A": 2.54, "Voronoi_volume_A3": 12.4, "Bader_charge_e": -1.33}, "levels": {"r²SCAN": {"highest_filled": {"eV": 0.81, "share_near_the_defect": 0.9}, "lowest_empty": {"eV": 4.6, "share_near_the_defect": 0.0}}, "HSE06": {"highest_filled": {"eV": 0.86, "share_near_the_defect": 0.91}, "lowest_empty": {"eV": 5.71, "share_near_the_defect": 0.0}}}, "top_over_its_two_ends_eV": {"r²SCAN": [1.74, 1.25]}, "top_over_the_lowest_form_eV": {"r²SCAN": 1.74}}, {"hop": 4, "between_forms": ["F", "H"], "atoms_that_move_A": [["O", 2.3], ["O", 1.56], ["O", 1.13]], "O_at_the_top": {"height_A": 2.59, "neighbours_A": {"Hf": [1.98, 2.05, 2.08], "O": [2.32, 2.35, 2.35, 2.41]}, "next_atom_beyond_those_A": 2.91, "Voronoi_volume_A3": 11.8, "Bader_charge_e": -1.29}, "levels": {"r²SCAN": {"highest_filled": {"eV": 0.59, "share_near_the_defect": 0.55}, "lowest_empty": {"eV": 4.67, "share_near_the_defect": 0.02}}, "HSE06": {"highest_filled": {"eV": 0.61, "share_near_the_defect": 0.67}, "lowest_empty": {"eV": 5.79, "share_near_the_defect": 0.02}}}, "top_over_its_two_ends_eV": {"r²SCAN": [1.12, 0.99]}, "top_over_the_lowest_form_eV": {"r²SCAN": 1.9}}], "lowest_route_along_[1-10]": {"hops_in_a_repeat": 2, "repeat_A": {"[1-10]": 7.28, "normal to [1-10]": 0.0}, "highest_hop": 3, "migration_barrier_eV": {"r²SCAN": 1.74, "HSE06": 1.8, "DD-PBE0": 1.78, "PBEsol": 1.69}}, "lowest_route_along_the_normal_to_[1-10]": {"hops_in_a_repeat": 2, "repeat_A": {"[1-10]": 3.08, "normal to [1-10]": 6.74}, "highest_hop": 4, "migration_barrier_eV": {"r²SCAN": 1.9, "HSE06": 1.93, "DD-PBE0": 1.92, "PBEsol": 1.79}}}], "result": {"in the perfect crystal": {"migration_barrier_eV": {"r²SCAN": 0.23, "HSE06": 0.24, "DD-PBE0": 0.24, "PBEsol": 0.22}}, "along [1-10]": {"migration_barrier_eV": {"r²SCAN": 1.74, "HSE06": 1.8, "DD-PBE0": 1.78, "PBEsol": 1.69}}, "along the normal to [1-10]": {"migration_barrier_eV": {"r²SCAN": 1.9, "HSE06": 1.93, "DD-PBE0": 1.92, "PBEsol": 1.79}}, "easiest_direction_less_the_perfect_crystal_eV": {"r²SCAN": 1.51, "HSE06": 1.56, "DD-PBE0": 1.54, "PBEsol": 1.47}, "agreement": "The methods agree on the sign. In r²SCAN, HSE06, DD-PBE0 and PBEsol the migration barrier is higher along the boundary. They span 0.09 eV, or 6% of the largest. A charged cell gives no segregation energy, so this doesn't say whether the boundary carries more or less than the crystal. A barrier can be higher only because the defect is bound.", "log10_rates": {"about": "The common logarithm of (kT/h) exp(−E/kT), per second, with that migration barrier as E. The prefactor is assumed, and entropies and correlation are left out, so it may be off by a few powers of ten. It's for a defect that is already there.", "at_400_C": {"easiest direction": {"r²SCAN": 0.1, "HSE06": -0.3, "DD-PBE0": -0.2, "PBEsol": 0.5, "spread": 0.8}, "perfect crystal": {"r²SCAN": 11.4, "HSE06": 11.4, "DD-PBE0": 11.4, "PBEsol": 11.5, "spread": 0.1}}, "at_1000_C": {"easiest direction": {"r²SCAN": 6.5, "HSE06": 6.3, "DD-PBE0": 6.4, "PBEsol": 6.7, "spread": 0.4}, "perfect crystal": {"r²SCAN": 12.5, "HSE06": 12.5, "DD-PBE0": 12.5, "PBEsol": 12.6, "spread": 0.1}}}}, "structures": {"of": "the O interstitial, at the boundary, relaxed in r²SCAN", "cell_A": [[11.4836, 6.7397, 0.0], [-10.3562, 6.7397, 0.0], [0.2605, 3.8348, 31.2499]], "boundary_at_z_A": 15.62, "symbols": "Hf Hf Hf Hf Hf Hf Hf Hf Hf Hf Hf Hf Hf Hf Hf Hf Hf Hf Hf Hf Hf Hf Hf Hf O O O O O O O O O O O O O O O O O O O O O O O O O O O O O O Hf Hf Hf Hf Hf Hf Hf Hf Hf Hf Hf Hf Hf Hf Hf Hf Hf Hf Hf Hf Hf Hf Hf Hf Hf Hf Hf Hf Hf Hf Hf Hf Hf Hf Hf Hf Hf Hf Hf Hf Hf Hf Hf Hf Hf Hf Hf Hf Hf Hf Hf Hf Hf Hf Hf Hf Hf Hf Hf Hf Hf Hf Hf Hf Hf Hf Hf Hf Hf Hf Hf Hf Hf Hf Hf Hf Hf Hf Hf Hf Hf Hf Hf Hf Hf Hf Hf Hf Hf Hf Hf Hf Hf Hf Hf Hf Hf Hf Hf Hf Hf Hf Hf Hf Hf Hf Hf Hf O O O O O O O O O O O O O O O O O O O O O O O O O O O O O O O O O O O O O O O O O O O O O O O O O O O O O O O O O O O O O O O O O O O O O O O O O O O O O O O O O O O O O O O O O O O O O O O O O O O O O O O O O O O O O O O O O O O O O O O O O O O O O O O O O O O O O O O O O O O O O O O O O O O O O O O O O O O O O O O O O O O O O O O O O O O O O O O O O O O O O O O O O O O O O O O O O O O O O O O O O O O O O O O O O O O O O O O O O O O O O O O O O O O O O O O O O O O", "lowest_form_A": [[3.79, 2.83, 0.18], [-0.14, 2.33, 0.31], [2.02, 6.42, 0.31], [-1.9, 5.86, 0.51], [5.4, 6.16, 28.51], [1.6, 5.6, 28.62], [0.35, 8.75, 28.68], [4.1, 9.41, 28.82], [0.71, 9.57, 0.18], [-3.21, 9.07, 0.31], [-1.05, 13.16, 0.31], [-4.97, 12.6, 0.51], [2.32, 12.9, 28.51], [-1.48, 12.34, 28.62], [-2.73, 15.49, 28.68], [1.02, 16.15, 28.82], [7.99, 9.57, 0.18], [4.07, 9.07, 0.31], [6.23, 13.16, 0.31], [2.31, 12.6, 0.51], [9.6, 12.9, 28.51], [5.8, 12.34, 28.62], [4.55, 15.49, 28.68], [8.3, 16.15, 28.82], [-1.6, 3.82, 0.24], [0.1, 6.03, 0.84], [3.37, 4.89, 0.87], [-1.16, 10.01, 29.4], [-0.01, 6.81, 29.51], [4.21, 7.61, 29.58], [2.08, 9.32, 29.64], [4.9, 5.2, 30.26], [2.14, 6.07, 30.63], [7.23, 4.02, 30.65], [-4.68, 10.56, 0.24], [-2.97, 12.77, 0.84], [0.3, 11.63, 0.87], [-4.24, 16.74, 29.4], [-3.08, 13.55, 29.51], [1.14, 14.35, 29.58], [-1.0, 16.06, 29.64], [1.83, 11.94, 30.26], [-0.93, 12.81, 30.63], [4.15, 10.76, 30.65], [2.6, 10.56, 0.24], [4.31, 12.77, 0.84], [7.58, 11.63, 0.87], [3.04, 16.74, 29.4], [4.2, 13.55, 29.51], [8.42, 14.35, 29.58], [6.28, 16.06, 29.64], [9.11, 11.94, 30.26], [6.35, 12.81, 30.63], [11.43, 10.76, 30.65], [0.15, 5.14, 2.98], [3.52, 4.65, 3.08], [1.38, 1.94, 3.21], [4.77, 1.46, 3.32], [3.74, 7.45, 5.8], [-0.15, 6.94, 5.88], [4.96, 4.26, 6.03], [1.08, 3.76, 6.11], [3.13, 3.01, 8.63], [6.53, 2.51, 8.7], [1.27, 6.54, 8.81], [4.68, 6.06, 8.93], [-0.55, 5.38, 11.48], [2.83, 4.83, 11.53], [0.68, 2.13, 11.69], [4.08, 1.62, 11.79], [2.8, 7.65, 14.15], [-0.67, 7.17, 14.74], [4.34, 4.44, 14.45], [0.43, 3.95, 14.57], [4.57, 7.86, 17.21], [1.11, 8.51, 17.34], [2.89, 5.0, 17.42], [6.36, 4.39, 17.5], [0.92, 5.74, 20.03], [4.76, 6.19, 20.12], [-0.36, 8.92, 20.26], [6.59, 2.65, 20.38], [4.55, 3.44, 22.87], [1.14, 3.93, 22.94], [3.33, 6.62, 23.08], [-0.07, 7.11, 23.17], [5.17, 7.91, 25.66], [1.77, 8.36, 25.75], [-0.27, 4.35, 25.91], [3.57, 4.8, 26.0], [-2.92, 11.89, 2.98], [0.45, 11.39, 3.08], [-1.7, 8.68, 3.21], [1.7, 8.2, 3.32], [0.66, 14.19, 5.82], [-3.22, 13.68, 5.9], [1.88, 11.01, 6.04], [-2.0, 10.51, 6.12], [0.05, 9.75, 8.6], [3.45, 9.25, 8.72], [-1.8, 13.31, 8.86], [1.6, 12.82, 8.95], [-3.64, 12.05, 11.43], [-0.25, 11.57, 11.55], [-2.39, 8.85, 11.65], [0.93, 8.34, 11.67], [-0.05, 14.37, 14.26], [-4.01, 13.84, 14.43], [1.27, 11.13, 14.44], [-2.65, 10.64, 14.58], [1.49, 14.65, 17.18], [-2.04, 15.31, 17.31], [-0.18, 11.65, 17.41], [3.28, 11.17, 17.49], [-2.17, 12.5, 20.01], [1.67, 12.95, 20.1], [-3.45, 15.68, 20.24], [3.51, 9.41, 20.35], [1.47, 10.18, 22.86], [-1.92, 10.68, 22.93], [0.25, 13.36, 23.08], [-3.15, 13.86, 23.15], [2.09, 14.64, 25.66], [-1.3, 15.1, 25.75], [-3.35, 11.1, 25.9], [0.5, 11.54, 26.0], [4.36, 11.88, 2.98], [7.73, 11.39, 3.08], [5.58, 8.68, 3.21], [8.98, 8.2, 3.32], [7.94, 14.18, 5.8], [4.06, 13.68, 5.9], [9.16, 11.0, 6.04], [5.29, 10.51, 6.13], [7.32, 9.74, 8.64], [10.74, 9.27, 8.74], [5.49, 13.31, 8.86], [8.89, 12.8, 8.95], [3.64, 12.06, 11.44], [7.05, 11.57, 11.54], [4.87, 8.86, 11.68], [8.26, 8.37, 11.79], [7.3, 14.37, 14.25], [3.33, 13.82, 14.44], [8.61, 11.22, 14.44], [4.65, 10.65, 14.58], [8.7, 14.64, 17.28], [5.23, 15.29, 17.33], [7.08, 11.73, 17.36], [10.56, 11.15, 17.54], [5.11, 12.5, 20.02], [8.95, 12.94, 20.13], [3.83, 15.68, 20.26], [10.79, 9.39, 20.36], [8.75, 10.18, 22.86], [5.35, 10.68, 22.93], [7.53, 13.36, 23.1], [4.13, 13.86, 23.16], [9.37, 14.64, 25.66], [5.98, 15.1, 25.76], [3.93, 11.1, 25.91], [7.78, 11.54, 26.0], [5.38, 1.52, 1.3], [0.86, 0.89, 1.56], [0.51, 3.42, 1.88], [3.24, 2.65, 2.22], [-1.84, 5.16, 2.5], [2.0, 6.09, 2.63], [2.87, 0.49, 3.65], [6.74, 1.59, 3.84], [1.67, 3.91, 4.06], [4.52, 3.23, 4.3], [3.95, 5.69, 4.79], [-0.46, 4.97, 4.99], [1.75, 7.37, 5.26], [1.44, 1.65, 5.44], [-0.81, 2.81, 6.48], [3.07, 3.82, 6.63], [-2.01, 6.21, 6.87], [0.85, 5.51, 7.08], [3.37, 1.25, 7.6], [3.15, 7.29, 7.83], [1.14, 2.93, 8.08], [5.03, 3.95, 8.24], [2.8, 5.09, 9.23], [-0.62, 6.07, 9.38], [4.65, 1.79, 9.73], [-2.87, 7.82, 9.91], [-0.33, 3.54, 10.46], [2.54, 2.86, 10.67], [4.74, 5.16, 10.86], [1.36, 6.22, 10.93], [-0.95, 7.42, 11.74], [6.08, 1.58, 12.25], [0.97, 4.12, 12.53], [3.7, 3.34, 12.87], [3.36, 5.85, 13.18], [-1.14, 5.34, 13.5], [0.85, 1.88, 13.88], [0.93, 7.1, 13.33], [5.83, 2.93, 14.48], [4.4, 6.67, 15.35], [2.33, 4.54, 15.39], [-0.38, 5.39, 15.82], [-0.86, 7.96, 16.7], [0.24, 2.98, 16.42], [4.47, 3.75, 16.49], [2.68, 7.07, 17.21], [4.89, 5.85, 17.97], [0.96, 4.92, 18.12], [5.96, 2.47, 18.39], [3.07, 3.2, 18.52], [0.61, 7.49, 19.07], [-2.22, 8.15, 19.3], [2.89, 5.71, 19.58], [6.31, 4.74, 19.73], [1.2, 3.6, 20.75], [4.6, 2.6, 20.91], [-0.68, 6.96, 21.16], [3.76, 7.65, 21.37], [4.35, 5.2, 21.88], [1.47, 5.88, 22.1], [6.54, 3.5, 22.35], [-0.43, 9.22, 22.52], [1.83, 8.08, 23.54], [5.23, 7.05, 23.71], [3.0, 4.67, 23.96], [0.18, 5.37, 24.21], [-2.37, 9.65, 24.67], [5.14, 3.58, 24.92], [-0.12, 7.95, 25.15], [3.27, 6.92, 25.32], [5.47, 5.79, 26.33], [1.62, 4.68, 26.59], [3.59, 9.15, 26.81], [0.79, 9.78, 27.02], [1.42, 7.33, 27.52], [-1.49, 8.07, 27.65], [3.52, 5.58, 27.96], [6.93, 4.69, 28.09], [2.3, 8.26, 1.3], [-2.21, 7.64, 1.55], [-2.56, 10.16, 1.88], [0.17, 9.4, 2.22], [-4.92, 11.9, 2.5], [-1.07, 12.84, 2.63], [-0.21, 7.23, 3.65], [3.67, 8.34, 3.85], [-1.41, 10.66, 4.07], [1.44, 9.98, 4.31], [0.88, 12.44, 4.78], [-3.52, 11.73, 5.01], [-1.32, 14.1, 5.27], [-1.64, 8.4, 5.43], [-3.89, 9.54, 6.46], [-0.01, 10.6, 6.64], [-5.08, 12.95, 6.88], [-2.24, 12.26, 7.13], [0.27, 7.99, 7.57], [0.06, 14.05, 7.85], [-1.94, 9.66, 8.06], [1.95, 10.71, 8.25], [-0.3, 11.87, 9.27], [-3.69, 12.88, 9.46], [1.56, 8.51, 9.66], [-5.91, 14.55, 9.94], [-3.39, 10.28, 10.41], [-0.54, 9.66, 10.62], [1.66, 11.93, 10.9], [-1.74, 13.01, 11.08], [-3.95, 14.15, 12.08], [2.94, 8.34, 12.2], [-2.13, 10.84, 12.53], [0.6, 10.03, 12.86], [0.23, 12.57, 13.24], [-4.27, 12.0, 13.43], [-2.12, 8.57, 13.88], [-2.07, 14.22, 13.9], [2.8, 9.73, 14.39], [1.45, 13.32, 15.36], [-0.76, 11.2, 15.42], [-3.58, 12.1, 15.74], [-3.74, 14.72, 16.35], [-2.89, 9.68, 16.41], [1.45, 10.52, 16.5], [-0.53, 14.12, 16.55], [1.74, 12.63, 17.93], [-2.13, 11.71, 18.06], [2.87, 9.31, 18.4], [-0.01, 9.96, 18.51], [-2.47, 14.27, 18.99], [-5.29, 14.89, 19.24], [-0.22, 12.6, 19.44], [3.21, 11.53, 19.7], [-1.85, 10.38, 20.72], [1.52, 9.35, 20.91], [-3.72, 13.72, 21.12], [0.69, 14.39, 21.37], [1.22, 11.93, 21.83], [-1.61, 12.63, 22.08], [3.45, 10.27, 22.34], [-3.51, 15.96, 22.51], [-1.25, 14.81, 23.53], [2.15, 13.77, 23.71], [-0.07, 11.41, 23.96], [-2.9, 12.12, 24.2], [-5.46, 16.39, 24.66], [2.06, 10.32, 24.91], [-3.2, 14.7, 25.14], [0.19, 13.66, 25.32], [2.39, 12.53, 26.34], [-1.46, 11.43, 26.59], [0.52, 15.88, 26.81], [-2.29, 16.51, 27.02], [-1.65, 14.07, 27.52], [-4.57, 14.81, 27.65], [0.45, 12.32, 27.96], [3.85, 11.43, 28.09], [9.58, 8.26, 1.3], [5.07, 7.64, 1.55], [4.72, 10.16, 1.88], [7.44, 9.4, 2.22], [2.36, 11.9, 2.5], [6.2, 12.83, 2.63], [7.08, 7.23, 3.65], [10.95, 8.35, 3.85], [5.87, 10.65, 4.07], [8.71, 9.97, 4.32], [8.15, 12.43, 4.78], [3.76, 11.73, 5.01], [5.95, 14.1, 5.26], [5.64, 8.4, 5.44], [3.39, 9.55, 6.48], [7.26, 10.59, 6.65], [2.19, 12.96, 6.89], [5.03, 12.26, 7.14], [7.58, 7.99, 7.6], [7.32, 14.02, 7.82], [5.35, 9.65, 8.08], [9.21, 10.68, 8.25], [6.97, 11.84, 9.29], [3.59, 12.88, 9.47], [8.85, 8.52, 9.74], [1.39, 14.57, 9.96], [3.88, 10.28, 10.43], [6.74, 9.6, 10.68], [8.95, 11.92, 10.89], [5.55, 13.02, 11.08], [3.35, 14.17, 12.1], [10.26, 8.3, 12.25], [5.16, 10.86, 12.52], [7.94, 10.1, 12.85], [7.53, 12.6, 13.21], [3.0, 12.02, 13.43], [5.07, 8.63, 13.84], [5.26, 14.21, 13.91], [10.04, 9.71, 14.48], [8.75, 13.32, 15.39], [6.55, 11.23, 15.4], [3.8, 12.13, 15.74], [3.51, 14.75, 16.38], [4.4, 9.67, 16.41], [8.71, 10.51, 16.49], [6.7, 13.98, 16.64], [9.0, 12.59, 17.97], [5.16, 11.7, 18.08], [10.17, 9.23, 18.38], [7.26, 9.98, 18.5], [4.79, 14.25, 19.0], [2.0, 14.9, 19.23], [7.05, 12.63, 19.47], [10.48, 11.5, 19.72], [5.41, 10.38, 20.72], [8.8, 9.34, 20.9], [3.54, 13.72, 21.13], [7.97, 14.38, 21.4], [8.48, 11.91, 21.85], [5.67, 12.63, 22.09], [10.72, 10.25, 22.35], [3.78, 15.96, 22.53], [6.03, 14.81, 23.54], [9.43, 13.76, 23.72], [7.2, 11.4, 23.97], [4.38, 12.12, 24.2], [1.82, 16.38, 24.67], [9.34, 10.32, 24.92], [4.08, 14.69, 25.15], [7.47, 13.66, 25.33], [9.67, 12.53, 26.34], [5.82, 11.42, 26.59], [7.8, 15.89, 26.81], [4.99, 16.51, 27.02], [5.63, 14.07, 27.52], [2.71, 14.81, 27.65], [7.73, 12.32, 27.96], [11.14, 11.43, 28.09], [1.17, 7.99, 15.41]], "top_of_the_easiest_route_A": [[3.79, 2.83, 0.18], [-0.14, 2.33, 0.31], [2.02, 6.42, 0.31], [-1.9, 5.86, 0.51], [5.4, 6.16, 28.51], [1.6, 5.6, 28.62], [0.35, 8.75, 28.68], [4.1, 9.41, 28.82], [0.71, 9.57, 0.18], [-3.21, 9.07, 0.31], [-1.05, 13.16, 0.31], [-4.97, 12.6, 0.51], [2.32, 12.9, 28.51], [-1.48, 12.34, 28.62], [-2.73, 15.49, 28.68], [1.02, 16.15, 28.82], [7.99, 9.57, 0.18], [4.07, 9.07, 0.31], [6.23, 13.16, 0.31], [2.31, 12.6, 0.51], [9.6, 12.9, 28.51], [5.8, 12.34, 28.62], [4.55, 15.49, 28.68], [8.3, 16.15, 28.82], [-1.6, 3.82, 0.24], [0.1, 6.03, 0.84], [3.37, 4.89, 0.87], [-1.16, 10.01, 29.4], [-0.01, 6.81, 29.51], [4.21, 7.61, 29.58], [2.08, 9.32, 29.64], [4.9, 5.2, 30.26], [2.14, 6.07, 30.63], [7.23, 4.02, 30.65], [-4.68, 10.56, 0.24], [-2.97, 12.77, 0.84], [0.3, 11.63, 0.87], [-4.24, 16.74, 29.4], [-3.08, 13.55, 29.51], [1.14, 14.35, 29.58], [-1.0, 16.06, 29.64], [1.83, 11.94, 30.26], [-0.93, 12.81, 30.63], [4.15, 10.76, 30.65], [2.6, 10.56, 0.24], [4.31, 12.77, 0.84], [7.58, 11.63, 0.87], [3.04, 16.74, 29.4], [4.2, 13.55, 29.51], [8.42, 14.35, 29.58], [6.28, 16.06, 29.64], [9.11, 11.94, 30.26], [6.35, 12.81, 30.63], [11.43, 10.76, 30.65], [0.14, 5.13, 2.98], [3.52, 4.64, 3.08], [1.36, 1.92, 3.22], [4.76, 1.45, 3.32], [3.71, 7.43, 5.82], [-0.18, 6.92, 5.87], [4.93, 4.24, 6.05], [1.06, 3.73, 6.12], [3.1, 2.98, 8.64], [6.5, 2.48, 8.72], [1.23, 6.48, 8.81], [4.65, 6.06, 8.97], [-0.61, 5.29, 11.49], [2.79, 4.77, 11.54], [0.67, 2.07, 11.7], [4.06, 1.54, 11.81], [2.75, 7.47, 14.18], [-0.74, 7.16, 14.67], [4.37, 4.37, 14.42], [0.42, 3.94, 14.57], [4.56, 7.91, 17.19], [1.12, 8.63, 17.19], [2.89, 5.01, 17.39], [6.38, 4.44, 17.51], [0.93, 5.82, 20.0], [4.77, 6.23, 20.1], [-0.31, 8.96, 20.18], [6.62, 2.68, 20.37], [4.57, 3.46, 22.86], [1.17, 3.96, 22.93], [3.35, 6.64, 23.07], [-0.05, 7.14, 23.15], [5.18, 7.91, 25.66], [1.79, 8.37, 25.75], [-0.26, 4.37, 25.9], [3.58, 4.81, 26.0], [-2.94, 11.88, 2.99], [0.44, 11.38, 3.08], [-1.71, 8.67, 3.22], [1.68, 8.19, 3.32], [0.63, 14.16, 5.83], [-3.24, 13.67, 5.91], [1.86, 10.98, 6.05], [-2.02, 10.5, 6.13], [0.01, 9.7, 8.61], [3.43, 9.2, 8.76], [-1.83, 13.28, 8.89], [1.58, 12.77, 8.97], [-3.68, 12.02, 11.47], [-0.28, 11.5, 11.53], [-2.42, 8.81, 11.67], [0.89, 8.19, 11.66], [-0.0, 14.33, 14.22], [-3.89, 13.91, 14.54], [1.12, 10.96, 14.43], [-2.7, 10.63, 14.57], [1.52, 14.68, 17.2], [-1.99, 15.3, 17.39], [-0.15, 11.78, 17.38], [3.34, 11.23, 17.46], [-2.14, 12.5, 20.02], [1.71, 12.98, 20.11], [-3.42, 15.69, 20.29], [3.54, 9.43, 20.32], [1.5, 10.2, 22.85], [-1.9, 10.68, 22.93], [0.28, 13.38, 23.08], [-3.13, 13.86, 23.16], [2.11, 14.66, 25.66], [-1.29, 15.11, 25.76], [-3.34, 11.1, 25.9], [0.51, 11.55, 26.0], [4.34, 11.87, 2.99], [7.72, 11.38, 3.08], [5.57, 8.67, 3.22], [8.96, 8.18, 3.32], [7.92, 14.17, 5.81], [4.04, 13.66, 5.91], [9.13, 10.97, 6.05], [5.26, 10.49, 6.14], [7.29, 9.7, 8.67], [10.71, 9.22, 8.75], [5.45, 13.27, 8.88], [8.86, 12.78, 8.94], [3.6, 12.01, 11.51], [7.03, 11.51, 11.51], [4.7, 8.84, 11.82], [8.2, 8.32, 11.82], [7.27, 14.28, 14.28], [3.32, 13.71, 14.48], [8.58, 11.14, 14.44], [4.97, 10.64, 14.61], [8.75, 14.67, 17.25], [5.26, 15.32, 17.32], [7.16, 11.73, 17.46], [10.59, 11.17, 17.53], [5.14, 12.52, 20.02], [8.99, 12.98, 20.14], [3.86, 15.71, 20.26], [10.83, 9.43, 20.38], [8.77, 10.2, 22.87], [5.36, 10.69, 22.94], [7.55, 13.38, 23.09], [4.15, 13.88, 23.16], [9.39, 14.65, 25.66], [5.99, 15.11, 25.76], [3.94, 11.1, 25.9], [7.79, 11.55, 26.0], [5.38, 1.52, 1.31], [0.86, 0.89, 1.55], [0.5, 3.41, 1.89], [3.23, 2.65, 2.22], [-1.86, 5.15, 2.5], [1.99, 6.08, 2.64], [2.86, 0.48, 3.66], [6.73, 1.57, 3.85], [1.66, 3.89, 4.07], [4.51, 3.22, 4.31], [3.93, 5.68, 4.8], [-0.48, 4.95, 4.99], [1.73, 7.36, 5.26], [1.41, 1.62, 5.45], [-0.84, 2.78, 6.48], [3.05, 3.78, 6.64], [-2.03, 6.18, 6.87], [0.84, 5.49, 7.07], [3.31, 1.2, 7.63], [3.12, 7.28, 7.85], [1.11, 2.94, 8.1], [5.0, 3.93, 8.25], [2.78, 5.06, 9.25], [-0.66, 6.04, 9.38], [4.63, 1.75, 9.74], [-2.88, 7.8, 9.91], [-0.39, 3.47, 10.48], [2.52, 2.81, 10.69], [4.7, 5.14, 10.89], [1.26, 6.11, 10.93], [-0.99, 7.35, 11.83], [6.06, 1.52, 12.27], [0.94, 4.04, 12.53], [3.7, 3.26, 12.87], [3.34, 5.72, 13.22], [-1.2, 5.24, 13.52], [0.85, 1.83, 13.88], [0.88, 6.88, 13.44], [5.83, 2.86, 14.5], [4.51, 6.82, 15.23], [2.34, 4.53, 15.39], [-0.34, 5.42, 15.81], [-0.78, 7.95, 16.6], [0.26, 3.0, 16.42], [4.5, 3.78, 16.49], [2.6, 7.12, 16.84], [4.85, 5.89, 17.92], [0.98, 4.93, 18.12], [5.98, 2.52, 18.39], [3.1, 3.25, 18.52], [0.64, 7.55, 18.98], [-2.19, 8.19, 19.26], [2.89, 5.86, 19.49], [6.32, 4.79, 19.7], [1.24, 3.65, 20.74], [4.63, 2.6, 20.91], [-0.63, 7.02, 21.11], [3.8, 7.68, 21.36], [4.32, 5.21, 21.84], [1.49, 5.92, 22.08], [6.56, 3.55, 22.33], [-0.39, 9.24, 22.5], [1.85, 8.1, 23.53], [5.25, 7.05, 23.71], [3.02, 4.69, 23.95], [0.2, 5.4, 24.2], [-2.37, 9.65, 24.66], [5.15, 3.6, 24.91], [-0.11, 7.98, 25.14], [3.28, 6.93, 25.32], [5.48, 5.8, 26.33], [1.63, 4.69, 26.59], [3.6, 9.15, 26.8], [0.8, 9.78, 27.02], [1.43, 7.33, 27.52], [-1.49, 8.07, 27.65], [3.53, 5.59, 27.96], [6.94, 4.7, 28.09], [2.3, 8.26, 1.31], [-2.21, 7.63, 1.55], [-2.58, 10.16, 1.89], [0.16, 9.39, 2.22], [-4.93, 11.9, 2.5], [-1.08, 12.82, 2.64], [-0.22, 7.22, 3.65], [3.66, 8.32, 3.86], [-1.42, 10.64, 4.07], [1.43, 9.96, 4.32], [0.86, 12.42, 4.8], [-3.54, 11.71, 5.01], [-1.34, 14.09, 5.28], [-1.66, 8.38, 5.43], [-3.92, 9.53, 6.47], [-0.04, 10.57, 6.65], [-5.11, 12.93, 6.9], [-2.27, 12.24, 7.15], [0.24, 7.95, 7.57], [0.03, 14.02, 7.86], [-1.97, 9.65, 8.07], [1.91, 10.66, 8.27], [-0.33, 11.83, 9.3], [-3.73, 12.86, 9.5], [1.51, 8.44, 9.67], [-5.93, 14.54, 9.98], [-3.44, 10.25, 10.44], [-0.59, 9.6, 10.62], [1.62, 11.93, 10.92], [-1.79, 12.96, 11.11], [-4.09, 14.16, 12.21], [2.84, 7.94, 12.08], [-2.13, 10.79, 12.53], [0.68, 9.93, 12.76], [0.22, 12.43, 13.28], [-4.25, 11.94, 13.48], [-2.16, 8.56, 13.88], [-1.98, 14.09, 13.85], [3.76, 9.16, 13.8], [1.45, 13.34, 15.41], [-0.74, 11.16, 15.43], [-3.5, 12.12, 15.77], [-3.73, 14.65, 16.6], [-2.84, 9.72, 16.43], [1.55, 10.66, 16.48], [-0.51, 14.0, 16.71], [1.8, 12.68, 17.97], [-2.09, 11.75, 18.07], [2.93, 9.28, 18.34], [0.04, 10.0, 18.43], [-2.38, 14.3, 19.08], [-5.25, 14.92, 19.23], [-0.18, 12.59, 19.46], [3.24, 11.54, 19.7], [-1.83, 10.39, 20.71], [1.56, 9.38, 20.88], [-3.72, 13.72, 21.14], [0.72, 14.41, 21.38], [1.25, 11.95, 21.84], [-1.58, 12.64, 22.09], [3.48, 10.28, 22.33], [-3.49, 15.97, 22.52], [-1.23, 14.83, 23.54], [2.17, 13.79, 23.71], [-0.05, 11.42, 23.96], [-2.87, 12.13, 24.2], [-5.45, 16.4, 24.66], [2.07, 10.33, 24.91], [-3.19, 14.7, 25.15], [0.2, 13.67, 25.32], [2.4, 12.54, 26.33], [-1.45, 11.43, 26.59], [0.53, 15.89, 26.8], [-2.28, 16.52, 27.02], [-1.65, 14.07, 27.52], [-4.57, 14.81, 27.65], [0.45, 12.33, 27.96], [3.86, 11.44, 28.09], [9.58, 8.26, 1.31], [5.07, 7.63, 1.55], [4.71, 10.16, 1.89], [7.44, 9.39, 2.22], [2.35, 11.89, 2.5], [6.2, 12.82, 2.64], [7.06, 7.22, 3.66], [10.94, 8.32, 3.86], [5.86, 10.64, 4.08], [8.7, 9.95, 4.32], [8.12, 12.41, 4.8], [3.74, 11.71, 5.02], [5.93, 14.1, 5.28], [5.62, 8.38, 5.45], [3.36, 9.53, 6.49], [7.24, 10.54, 6.66], [2.17, 12.92, 6.91], [5.02, 12.24, 7.14], [7.53, 7.96, 7.63], [7.3, 14.01, 7.83], [5.3, 9.66, 8.12], [9.18, 10.65, 8.26], [6.94, 11.8, 9.29], [3.57, 12.76, 9.49], [8.82, 8.48, 9.76], [1.41, 14.54, 9.93], [3.73, 10.18, 10.55], [6.69, 9.55, 10.7], [8.92, 11.93, 10.85], [5.52, 12.98, 11.08], [3.32, 14.06, 12.14], [10.27, 8.2, 12.23], [5.2, 10.88, 12.5], [8.14, 10.12, 12.71], [7.51, 12.53, 13.21], [2.92, 11.82, 13.54], [6.25, 9.12, 14.3], [5.24, 14.13, 13.9], [10.04, 9.62, 14.53], [8.79, 13.31, 15.38], [6.66, 11.47, 15.5], [3.96, 12.18, 15.77], [3.53, 14.77, 16.38], [4.34, 9.7, 16.34], [8.74, 10.49, 16.53], [6.77, 14.09, 16.61], [9.06, 12.63, 17.97], [5.23, 11.67, 18.12], [10.23, 9.25, 18.4], [7.33, 10.0, 18.56], [4.81, 14.26, 18.99], [2.04, 14.93, 19.25], [7.09, 12.69, 19.47], [10.51, 11.53, 19.72], [5.45, 10.4, 20.73], [8.83, 9.37, 20.92], [3.58, 13.74, 21.13], [8.02, 14.42, 21.4], [8.52, 11.94, 21.84], [5.7, 12.65, 22.09], [10.75, 10.28, 22.35], [3.8, 15.98, 22.52], [6.05, 14.83, 23.54], [9.46, 13.78, 23.71], [7.22, 11.42, 23.96], [4.4, 12.13, 24.2], [1.84, 16.4, 24.66], [9.35, 10.33, 24.92], [4.09, 14.7, 25.15], [7.48, 13.67, 25.32], [9.68, 12.54, 26.34], [5.83, 11.43, 26.59], [7.81, 15.89, 26.8], [5.0, 16.52, 27.02], [5.64, 14.07, 27.52], [2.72, 14.81, 27.65], [7.73, 12.32, 27.96], [11.14, 11.44, 28.09], [1.19, 8.64, 15.1]]}, "notes_on_the_results": {"doubts": ["For the O interstitial, at the boundary: the two grains differ in potential, which draws its charge to one side, and which a real boundary's space charge would partly screen."]}, "run_times": ["search for forms and paths on the learned potential PET-MAD (397 atoms): 16,690 s on 16 vCPUs (AMD EPYC).", "r²SCAN relaxations of forms, paths and saddles in the DFT code, 57 runs (397 atoms): 15 to 160 s each on one H100.", "search for forms and paths on the learned potential PET-MAD, 13 runs (241 to 397 atoms): 3 to 6,383 s each on 8 vCPUs (AMD EPYC, Intel Xeon).", "r²SCAN single point, with a search for lower electronic states, in the DFT code, 16 runs (240 to 397 atoms): 27 to 75 s each on one H100.", "HSE06 stresses of the perfect crystal, for its lattice, in the DFT code (12 atoms): 42 s on 16 vCPUs (AMD EPYC).", "HSE06 single point, with a search for lower electronic states, in the DFT code, 6 runs (241 to 397 atoms): 82 to 265 s each on one H100.", "r²SCAN electronic permittivity of the perfect crystal (12 atoms): 29 s on 16 vCPUs (AMD EPYC).", "DD-PBE0 stresses of the perfect crystal, for its lattice, in the DFT code (12 atoms): 34 s on 16 vCPUs (AMD EPYC).", "DD-PBE0 single point, with a search for lower electronic states, in the DFT code, 6 runs (241 to 397 atoms): 95 to 315 s each on one H100.", "PBEsol stresses of the perfect crystal, for its lattice, in the DFT code (12 atoms): 10 s on 16 vCPUs (AMD EPYC).", "PBEsol single point, with a search for lower electronic states, in the DFT code, 6 runs (241 to 397 atoms): 19 to 37 s each on one H100.", "r²SCAN band edges of the perfect crystal (12 atoms): 5 s on 16 vCPUs (AMD EPYC).", "HSE06 band edges of the perfect crystal (12 atoms): 14 s on 16 vCPUs (AMD EPYC).", "DD-PBE0 band edges of the perfect crystal (12 atoms): 16 s on 16 vCPUs (AMD EPYC).", "PBEsol band edges of the perfect crystal (12 atoms): 4 s on 16 vCPUs (AMD EPYC).", "r²SCAN relaxations of forms, paths and saddles in the DFT code, 34 runs (241 atoms): 100 to 4,130 s each on 16 vCPUs (AMD EPYC, Intel Xeon).", "HSE06 single point, with a search for lower electronic states, in the DFT code (240 atoms): 86 s on one H200.", "DD-PBE0 single point, with a search for lower electronic states, in the DFT code (240 atoms): 99 s on one H200.", "PBEsol single point, with a search for lower electronic states, in the DFT code (240 atoms): 21 s on one H200."]}